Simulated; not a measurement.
{"title": "Diffusion of Cl through Ti, as an interstitial", "series": ["Cl in elemental metals, between the sites", "Light impurities in Ti, between the sites"], "method": "Plane-wave PAW DFT in VASP 6.6.1, in a neutral periodic cell of the ideal crystal, of fixed size, with no spin–orbit coupling. The supercells have no spin, though PBEsol tested the guest's main structures for a moment. The learned potentials PET-OMat-S 1.0 and PET-MAD-S 1.6 proposed structures and shaped the optimiser's steps, and give none of the values. r²SCAN relaxed them with quicker settings: a coarse 2×2×2 k-mesh, a smearing of 0.2 eV, a cutoff of 400 eV, and softer PAW datasets, some with fewer semicore shells. Those also gave the guest's force constants, by central differences with the host held still. Its final energies are single points at 500 eV, with the recommended or harder datasets, on a 5×5×4 mesh in the coarse mesh's density (Harris's energy), extrapolated from a smearing of 0.1 eV to none. For those each structure was given any symmetry that it had within 0.1 Å, and stretched to those datasets' lattice, which was relaxed at 800 eV. r²SCAN+rVV10, PBEsol and RPBE gave single points at those structures on the coarse mesh, stretched to each one's own lattice (for r²SCAN+rVV10 only to first order, by the pressure), and take r²SCAN's correction for the mesh and its force constants. Each relaxed its own gases and elements.", "search": "Between them the potentials found 7 forms and tried 49 paths. r²SCAN's runs on those that could matter numbered 10 for single points, 1 for relaxations and 5 for searches for saddles. Each new saddle that converged was followed down to its ends. Twenty random cases were searched again, harder and from another seed but with the same potentials. They gave no path that was over 0.02 eV (1%) lower. The guest may push out a host atom that stays near, but the crystal has no other defect. In a real film, grain boundaries are often much faster than the lattice.", "definitions": "A migration barrier is the highest saddle of the lowest path found on which the guest can travel without end in those directions, over its lowest form. Directions are on the conventional cell's three axes. The diffusivity is a lone interstitial's, from harmonic transition-state theory for each hop found, summed over the crystal's network of them. It counts only the guest's own vibrations, and leaves out the host's, tunnelling, recrossing, expansion, melting and changes of phase. The theory fails where a barrier is under a few kT, and an error of 0.1 eV is 0.75 decades at 400 °C. The activation energy and D₀ are those of the tangent to ln D against 1/kT. The permeability is the interstitials' steady flux times a film's thickness, with 1 bar of each named gas on one side and no guest on the other. It assumes a dilute solution, surfaces in equilibrium with the gases, and that no compound of the guest forms, so under a reactive gas it's only a coefficient, to be scaled down to the guest's real activity. A relaxation volume is the defect's swelling of the crystal at a fixed shape: the rise in the cell's pressure times its volume, over the bulk modulus for an even scaling of the perfect crystal. A free crystal's can differ much where the crystal is anisotropic or its atoms shift under pressure, and a small one even in sign. The strain energy is roughly what the even swelling would release, and hasn't been taken off.", "known_errors": "We found no sound measurement for this sort of guest and host, so these values are unchecked. In tests, a still finer mesh moved barriers by up to 0.04 eV (3%) in eight cases, harder datasets at 600 eV by up to 0.01 eV (1%) in six, and a self-consistent density by as much in five. The fine mesh's own correction can be 0.2 eV (about 10%), so the path that the coarse one chose may not be quite the lowest. The cell's size wasn't tested. Relaxation volumes come from the coarse mesh, and were up to 12% off for five interstitials, and probably about 20% for copper's vacancy, though one doubtful test gave 50%. A hop that seemed to lie well under the highest had only one single point, which can miss its top.", "host": {"name": "Ti", "structure": "hexagonal close-packed", "space_group": "P6_3/mmc (194)", "r²SCAN lattice constants, Å": [2.939, 2.939, 4.644], "r²SCAN bulk modulus, under a uniform stretch with no relaxation, GPa": 117, "supercell": "96 sites, about 12 Å or more from their images"}, "traps": "In r²SCAN, a vacancy binds this guest by 1.13 eV. Such traps lower the effective diffusivity, but not the steady permeation by interstitials.", "values": {"migration barrier within the (0 0 1) plane, eV": {"static": {"r²SCAN": 1.25, "r²SCAN+rVV10": 1.25, "PBEsol": 1.07, "RPBE": 1.15}, "with zero-point energies": {"r²SCAN": 1.23, "r²SCAN+rVV10": 1.23, "PBEsol": 1.05, "RPBE": 1.13}}, "migration barrier in all three dimensions, eV": {"static": {"r²SCAN": 1.57, "r²SCAN+rVV10": 1.59, "PBEsol": 1.45, "RPBE": 1.45}, "with zero-point energies": {"r²SCAN": 1.55, "r²SCAN+rVV10": 1.56, "PBEsol": 1.43, "RPBE": 1.43}}, "agreement": "r²SCAN, r²SCAN+rVV10, PBEsol and RPBE put the lowest static barrier from 1.07 to 1.25 eV, a spread of 14% of r²SCAN's value.", "diffusivity in the fastest direction": {"direction, in r²SCAN at 400 °C": "within the (0 0 1) plane", "log₁₀ D, with D in m²/s": {"100 °C": {"r²SCAN": -23.2, "r²SCAN+rVV10": -23.3, "PBEsol": -20.8, "RPBE": -21.9}, "400 °C": {"r²SCAN": -15.7, "r²SCAN+rVV10": -15.8, "PBEsol": -14.4, "RPBE": -15.0}, "800 °C": {"r²SCAN": -12.3, "r²SCAN+rVV10": -12.3, "PBEsol": -11.4, "RPBE": -11.8}}, "activation energy at 400 °C, eV": {"r²SCAN": 1.25, "r²SCAN+rVV10": 1.25, "PBEsol": 1.07, "RPBE": 1.15}, "log₁₀ D₀ at 400 °C, with D₀ in m²/s": {"r²SCAN": -6.4, "r²SCAN+rVV10": -6.4, "PBEsol": -6.4, "RPBE": -6.4}}, "diffusivity in the slowest direction": {"direction, in r²SCAN at 400 °C": "along [0 0 1]", "log₁₀ D, with D in m²/s": {"100 °C": {"r²SCAN": -26.9, "r²SCAN+rVV10": -27.1, "PBEsol": -25.3, "RPBE": -25.3}, "400 °C": {"r²SCAN": -17.5, "r²SCAN+rVV10": -17.6, "PBEsol": -16.6, "RPBE": -16.6}, "800 °C": {"r²SCAN": -13.1, "r²SCAN+rVV10": -13.2, "PBEsol": -12.5, "RPBE": -12.5}}, "activation energy at 400 °C, eV": {"r²SCAN": 1.57, "r²SCAN+rVV10": 1.58, "PBEsol": 1.45, "RPBE": 1.45}, "log₁₀ D₀ at 400 °C, with D₀ in m²/s": {"r²SCAN": -5.7, "r²SCAN+rVV10": -5.7, "PBEsol": -5.7, "RPBE": -5.7}}, "log₁₀ of the permeability in the fastest direction, in atoms m⁻¹ s⁻¹": {"under Cl₂": {"100 °C": {"r²SCAN": 9.2, "r²SCAN+rVV10": 11.4, "PBEsol": 12.2, "RPBE": 1.5}, "400 °C": {"r²SCAN": 12.9, "r²SCAN+rVV10": 14.1, "PBEsol": 14.5, "RPBE": 8.6}, "800 °C": {"r²SCAN": 14.6, "r²SCAN+rVV10": 15.4, "PBEsol": 15.7, "RPBE": 11.9}}, "under HCl and H₂": {"100 °C": {"r²SCAN": -4.1, "r²SCAN+rVV10": -1.8, "PBEsol": -0.6, "RPBE": -10.9}, "400 °C": {"r²SCAN": 5.3, "r²SCAN+rVV10": 6.5, "PBEsol": 7.2, "RPBE": 1.5}, "800 °C": {"r²SCAN": 9.7, "r²SCAN+rVV10": 10.5, "PBEsol": 11.0, "RPBE": 7.4}}}}, "the lowest form, in r²SCAN": {"form": "The guest lies 2.05 Å from the nearest site, which is one of Ti.", "guest's nearest atoms' distances, Å": {"Ti": [2.29, 2.29, 2.29, 2.29, 2.29, 2.29]}, "guest's Bader charge, e": -1.41, "guest's Bader volume, Å³": 16.8, "quanta of the guest's vibrations, meV": [42, 42, 46], "relaxation volume, Å³": 19.1, "strain energy of the fixed cell, eV": 0.08, "atoms around the guest (x y z from it, Å)": "Ti 0.00 1.84 -1.35; Ti -1.60 -0.92 -1.35; Ti 1.60 -0.92 -1.35; Ti -1.60 0.92 1.35; Ti 1.60 0.92 1.35; Ti 0.00 -1.84 1.35; Ti -2.96 1.71 -1.17; Ti 2.96 1.71 -1.17"}, "the highest saddle for travel within the (0 0 1) plane, in r²SCAN": {"on a hop in which": "the guest moves 1.41 Å", "form": "The guest lies 1.44 Å from the nearest site, which is one of Ti. Sites with no atom of their own within 0.7 Å: Ti (1.4 Å from the guest), Ti (1.4 Å from the guest). An atom of Ti (2.2 Å from the guest) lies off the sites, or shares one. An atom of Ti (2.2 Å from the guest) lies off the sites, or shares one.", "guest's nearest atoms' distances, Å": {"Ti": [2.23, 2.23, 2.44, 2.44, 2.46, 2.46]}, "guest's Bader charge, e": -1.36, "guest's Bader volume, Å³": 17.9, "quanta of the guest's vibrations across the path, meV": [30, 53], "relaxation volume, Å³": 18.3, "strain energy of the fixed cell, eV": 0.07, "atoms around the guest (x y z from it, Å)": "Ti 1.17 -0.77 1.74; Ti -1.26 0.63 -1.74; Ti -0.68 2.07 1.10; Ti 2.14 0.45 -1.10; Ti -2.13 -0.61 1.06; Ti 0.54 -2.16 -1.06; Ti 2.27 2.09 1.24; Ti 0.68 3.01 -1.24; Ti -0.77 -3.16 1.23; Ti -2.35 -2.24 -1.23"}, "the highest saddle for travel in all three dimensions, in r²SCAN": {"on a hop in which": "the guest moves 2.32 Å", "form": "The guest lies 1.47 Å from the nearest site, which is one of Ti. Sites with no atom of their own within 0.7 Å: Ti (1.5 Å from the guest), Ti (1.5 Å from the guest). An atom of Ti (2.2 Å from the guest) lies off the sites, or shares one. An atom of Ti (2.2 Å from the guest) lies off the sites, or shares one.", "guest's nearest atoms' distances, Å": {"Ti": [2.2, 2.2, 2.42, 2.45, 2.45, 2.55]}, "guest's Bader charge, e": -1.28, "guest's Bader volume, Å³": 17.6, "quanta of the guest's vibrations across the path, meV": [28, 56], "relaxation volume, Å³": 20.1, "strain energy of the fixed cell, eV": 0.09, "atoms around the guest (x y z from it, Å)": "Ti -0.85 2.02 0.00; Ti 1.33 -1.75 0.00; Ti -2.10 -1.21 0.00; Ti -0.63 -0.36 -2.34; Ti -0.63 -0.36 2.34; Ti 2.21 1.28 0.00; Ti 0.88 2.24 -2.40; Ti 2.38 -0.36 -2.40; Ti 0.88 2.24 2.40; Ti 2.38 -0.36 2.40"}, "path": {"about": "These hops can be repeated without end, with any steps between forms that differ by under 0.35 Å, which are taken to have no barrier and aren't listed. Energies here are r²SCAN's with the quicker settings, which can be 0.1 eV or more off, over form A, which is the lowest. A form with no energy wasn't fully relaxed in DFT, and its shape may be a learned potential's.", "forms": {"A": {"energy, eV": 0.0, "form": "The guest lies 2.05 Å from the nearest site, which is one of Ti.", "guest's nearest atoms' distances, Å": {"Ti": [2.29, 2.29, 2.29, 2.29, 2.29, 2.29]}}, "B": {"energy, eV": null, "form": "The guest lies 1.43 Å from the nearest site, which is one of Ti. Sites with no atom of their own within 0.7 Å: Ti (1.4 Å from the guest), Ti (1.4 Å from the guest). An atom of Ti (2.2 Å from the guest) lies off the sites, or shares one. An atom of Ti (2.2 Å from the guest) lies off the sites, or shares one.", "guest's nearest atoms' distances, Å": {"Ti": [2.23, 2.23, 2.45, 2.45, 2.47, 2.47]}}}, "hops": [{"from": "A", "to": "B", "in which": "the guest moves 1.41 Å", "top, eV": 1.22}, {"from": "B", "to": "A", "in which": "the guest moves 1.41 Å", "top, eV": 1.22}]}, "run_times": ["a perfect crystal, relaxed in r²SCAN in VASP, 3 runs (2 atoms): 49 to 251 s each on 32 vCPUs (AMD EPYC, Intel Xeon).", "a perfect crystal, relaxed in PBEsol in VASP, 2 runs (2 atoms): 106 to 151 s each on 32 vCPUs (AMD EPYC).", "a perfect crystal, relaxed in RPBE in VASP, 2 runs (2 atoms): 98 to 138 s each on 32 vCPUs (AMD EPYC, Intel Xeon).", "a perfect crystal, relaxed in r²SCAN+rVV10 in VASP, 2 runs (2 atoms): 206 to 262 s each on 32 vCPUs (AMD EPYC).", "a reference gas, relaxed in r²SCAN in VASP, with its vibrations, 3 runs (2 atoms): 197 to 272 s each on 16 vCPUs (AMD EPYC).", "a reference gas, relaxed in PBEsol in VASP, with its vibrations, 3 runs (2 atoms): 118 to 195 s each on 16 vCPUs (AMD EPYC).", "a reference gas, relaxed in RPBE in VASP, with its vibrations, 3 runs (2 atoms): 90 to 118 s each on 16 vCPUs (AMD EPYC).", "a reference gas, relaxed in r²SCAN+rVV10 in VASP, with its vibrations, 3 runs (2 atoms): 550 to 918 s each on 16 vCPUs (AMD EPYC).", "single points in r²SCAN and r²SCAN+rVV10 in VASP, with Bader charges by critic2, and r²SCAN's levels on the fine mesh, 4 runs (96 to 97 atoms): 4,989 to 6,831 s each on 32 vCPUs (AMD EPYC, Intel Xeon).", "a PBEsol single point in VASP, on the coarse mesh, 4 runs (96 to 97 atoms): 783 to 1,067 s each on 16 vCPUs (AMD EPYC, Intel Xeon).", "a RPBE single point in VASP, on the coarse mesh, 4 runs (96 to 97 atoms): 940 to 1,204 s each on 16 vCPUs (AMD EPYC).", "a search for forms and paths with the learned potential PET-OMat-S 1.0, which only proposes structures (97 atoms): 481 s on 8 vCPUs (AMD EPYC).", "a search for forms and paths with the learned potential PET-MAD-S 1.6, which only proposes structures (97 atoms): 617 s on 8 vCPUs (AMD EPYC).", "the choice of the next runs, with any further paths from the learned potential PET-OMat-S 1.0, 6 runs: 1 to 3 s each on 4 vCPUs (AMD EPYC, Intel Xeon).", "a r²SCAN single point in VASP, to screen a proposed structure, 10 runs (97 atoms): 848 to 2,023 s each on 16 vCPUs (AMD EPYC, Intel Xeon).", "a r²SCAN relaxation in VASP, with the guest's force constants (97 atoms): 3,052 s on 32 vCPUs (AMD EPYC).", "a r²SCAN search for a saddle in VASP, with the guest's force constants and a descent to its ends, 4 runs (97 atoms): 2,610 to 10,770 s each on 32 vCPUs (AMD EPYC).", "a r²SCAN search for a saddle in VASP, from an elastic band, with the guest's force constants and a descent to its ends (97 atoms): 13,705 s on 32 vCPUs (AMD EPYC).", "PBEsol single points in VASP, with and without spin, 2 runs (97 atoms): 2,716 to 3,005 s each on 16 vCPUs (AMD EPYC, Intel Xeon)."]}